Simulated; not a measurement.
{"series": "Defects on a site of Hf in monoclinic HfO2, at the charge +2", "what_changes": "the guest", "about": "These values are gathered from the members' own records, and the series may have further members that aren't given here. A pair of members is compared in the methods that have both. The methods disagree on it if two put it in opposite orders, each by more than any stated margin, and it's otherwise too close to tell if one is within that margin. Signs are counted likewise. A percentage is null where the mean size is within the margin. Agreement between methods doesn't show that they're right.", "quantities": [{"quantity": "the relaxation volume with the Fermi level tied to the conduction band's edge, in Å³", "methods_and_checks": ["Plane-wave PAW DFT, from supercells' stresses, with each method on its own lattice. Against measurements, and as a share of their mean size, HSE06 missed the volumes of 12 dopants in Si, Ge, GaAs and diamond by 20% on average, the pressure shifts of 16 levels in Si, Ge, GaAs and InP by 19%, and the traceless dipoles of 6 defects in Si and diamond by 26%, with every clear sign right. Most of those levels' shifts are largely the band's own. No other host was checked, and so no oxide or nitride."], "members": [{"member": "Au on a site of Hf", "HSE06": 0.9, "DD-r²SCAN": 1.8, "HSEsol": 1.2}, {"member": "W on a site of Hf", "HSE06": -4.6, "DD-r²SCAN": -3.9, "r²SCAN": -3.9}], "agreement": {"margin": 0.7, "all methods": {"on_each_member's_sign": {"agree": 2, "disagree": 0}, "on_each_pair's_order": {"agree": 1, "disagree": 0}}, "DD-r²SCAN against HSE06": {"on_each_member's_sign": {"agree": 2, "disagree": 0}, "on_each_pair's_order": {"agree": 1, "disagree": 0}, "mean_difference": 0.8, "mean_absolute_difference_as_percent_of_the_mean_size": 29.1, "mean_absolute_difference_in_changes_between_members_as_percent_of_their_mean_size": 3.6}}}]}